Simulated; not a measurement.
{"series": "Ordered monolayers: R–SH → RS* + H*; bare monoclinic WO₃(001); 1.84 molecules per nm²", "what_changes": "the tail", "about": "These values are gathered from the members' own records, and the series may have further members that aren't given here. A pair of members is compared in the methods that have both. The methods disagree on it if two put it in opposite orders, each by more than any stated margin, and it's otherwise too close to tell if one is within that margin. Signs are counted likewise. A percentage is null where the mean size is within the margin. Agreement between methods doesn't show that they're right.", "quantities": [{"quantity": "the energy of the equation, per molecule, in eV", "methods_and_checks": ["Plane-wave PAW DFT in VASP 6.6.1, at 0 K with no vibrations. rev-vdW-DF2 relaxed the structures, and r²SCAN+rVV10, optB88-vdW and BEEF-vdW are single points on those. These calculations missed our marks against measured monolayers, as their changes of work function are off by 69 to 87%, mostly too negative, and their energies are unchecked. A second, harder search of 55 random layers found a packing over 0.1 eV lower for 3 of them, by up to 0.3 eV (16%). It moved their changes of work function, which depend strongly on the packing, by about 0.14 eV (12%) on average, and by up to 1.6 eV."], "members": [{"member": "R = ethyl", "note": "Protons moved as it relaxed. In each cell the molecules have given none to the face, where by the equation they give 1. The values are of the relaxed structure.", "rev-vdW-DF2": -1.06, "r²SCAN+rVV10": -1.14, "optB88-vdW": -1.18, "BEEF-vdW": -0.68}, {"member": "R = butyl", "note": "Protons moved as it relaxed. In each cell the molecules have given none to the face, where by the equation they give 1. The values are of the relaxed structure.", "rev-vdW-DF2": -1.15, "r²SCAN+rVV10": -1.25, "optB88-vdW": -1.37, "BEEF-vdW": -0.75}, {"member": "R = 1H,1H,2H,2H-perfluorohexyl", "note": "Protons moved as it relaxed. In each cell the molecules have given none to the face, where by the equation they give 1. The values are of the relaxed structure.", "rev-vdW-DF2": -1.31, "r²SCAN+rVV10": -1.45, "optB88-vdW": -1.65, "BEEF-vdW": -0.99}, {"member": "R = pentafluorophenyl", "note": "Protons moved as it relaxed. In each cell the molecules have given none to the face, where by the equation they give 1. The values are of the relaxed structure.", "rev-vdW-DF2": -0.91, "r²SCAN+rVV10": -1.05, "optB88-vdW": -1.14, "BEEF-vdW": -0.59}, {"member": "R = phenyl", "note": "Protons moved as it relaxed. In each cell the molecules have given none to the face, where by the equation they give 1. The values are of the relaxed structure.", "rev-vdW-DF2": -1.05, "r²SCAN+rVV10": -1.12, "optB88-vdW": -1.25, "BEEF-vdW": -0.7}, {"member": "R = benzyl", "note": "Protons moved as it relaxed. In each cell the molecules have given none to the face, where by the equation they give 1. The values are of the relaxed structure.", "rev-vdW-DF2": -1.17, "r²SCAN+rVV10": -1.26, "optB88-vdW": -1.43, "BEEF-vdW": -0.79}, {"member": "R = octyl", "note": "Protons moved as it relaxed. In each cell the molecules have given none to the face, where by the equation they give 1. The values are of the relaxed structure.", "rev-vdW-DF2": -1.47, "r²SCAN+rVV10": -1.54, "optB88-vdW": -1.8, "BEEF-vdW": -1.0}, {"member": "R = 1H,1H,2H,2H-perfluorodecyl", "note": "Protons moved as it relaxed. In each cell the molecules have given none to the face, where by the equation they give 1. The values are of the relaxed structure.", "rev-vdW-DF2": -1.65, "r²SCAN+rVV10": -1.86, "optB88-vdW": -2.19, "BEEF-vdW": -1.38}, {"member": "R = 11-aminoundecyl", "note": "Protons moved as it relaxed. In each cell the molecules have given none to the face, where by the equation they give 1. The values are of the relaxed structure.", "rev-vdW-DF2": -1.79, "r²SCAN+rVV10": -1.89, "optB88-vdW": -2.24, "BEEF-vdW": -1.27}, {"member": "R = 11-hydroxyundecyl", "note": "Protons moved as it relaxed. In each cell the molecules have given none to the face, where by the equation they give 1. The values are of the relaxed structure.", "rev-vdW-DF2": -1.72, "r²SCAN+rVV10": -1.8, "optB88-vdW": -2.16, "BEEF-vdW": -1.26}, {"member": "R = undec-10-enyl", "note": "Protons moved as it relaxed. In each cell the molecules have given none to the face, where by the equation they give 1. The values are of the relaxed structure.", "rev-vdW-DF2": -1.67, "r²SCAN+rVV10": -1.76, "optB88-vdW": -2.09, "BEEF-vdW": -1.21}, {"member": "R = undecyl", "note": "Protons moved as it relaxed. In each cell the molecules have given none to the face, where by the equation they give 1. The values are of the relaxed structure.", "rev-vdW-DF2": -1.67, "r²SCAN+rVV10": -1.75, "optB88-vdW": -2.09, "BEEF-vdW": -1.21}, {"member": "R = 12,12,12-trifluorododecyl", "note": "Protons moved as it relaxed. In each cell the molecules have given none to the face, where by the equation they give 1. The values are of the relaxed structure.", "rev-vdW-DF2": -1.84, "r²SCAN+rVV10": -1.94, "optB88-vdW": -2.33, "BEEF-vdW": -1.38}, {"member": "R = biphenyl-4-yl", "note": "Protons moved as it relaxed. In each cell the molecules have given none to the face, where by the equation they give 1. The values are of the relaxed structure.", "rev-vdW-DF2": -1.29, "r²SCAN+rVV10": -1.39, "optB88-vdW": -1.62, "BEEF-vdW": -0.85}, {"member": "R = dodecyl", "note": "Protons moved as it relaxed. In each cell the molecules have given none to the face, where by the equation they give 1. The values are of the relaxed structure.", "rev-vdW-DF2": -1.75, "r²SCAN+rVV10": -1.82, "optB88-vdW": -2.2, "BEEF-vdW": -1.26}, {"member": "R = octadecyl", "note": "Protons moved as it relaxed. In each cell the molecules have given none to the face, where by the equation they give 1. The values are of the relaxed structure.", "rev-vdW-DF2": -2.31, "r²SCAN+rVV10": -2.39, "optB88-vdW": -2.99, "BEEF-vdW": -1.67}], "agreement": {"margin": 0.1, "all methods": {"on_each_member's_sign": {"agree": 16, "disagree": 0}, "on_each_pair's_order": {"agree": 91, "disagree": 1, "too_close_to_tell": 28}}, "r²SCAN+rVV10 against rev-vdW-DF2": {"on_each_member's_sign": {"agree": 16, "disagree": 0}, "on_each_pair's_order": {"agree": 96, "disagree": 0, "too_close_to_tell": 24}, "mean_difference": -0.1, "mean_absolute_difference_as_percent_of_the_mean_size": 6.7, "mean_absolute_difference_in_changes_between_members_as_percent_of_their_mean_size": 8.2}, "optB88-vdW against rev-vdW-DF2": {"on_each_member's_sign": {"agree": 16, "disagree": 0}, "on_each_pair's_order": {"agree": 99, "disagree": 0, "too_close_to_tell": 21}, "mean_difference": -0.37, "mean_absolute_difference_as_percent_of_the_mean_size": 24.9, "mean_absolute_difference_in_changes_between_members_as_percent_of_their_mean_size": 38.7}, "BEEF-vdW against rev-vdW-DF2": {"on_each_member's_sign": {"agree": 16, "disagree": 0}, "on_each_pair's_order": {"agree": 92, "disagree": 1, "too_close_to_tell": 27}, "mean_difference": 0.426, "mean_absolute_difference_as_percent_of_the_mean_size": 28.6, "mean_absolute_difference_in_changes_between_members_as_percent_of_their_mean_size": 23.7}}}, {"quantity": "the change of work function, in eV", "methods_and_checks": ["Plane-wave PAW DFT in VASP 6.6.1, at 0 K with no vibrations. rev-vdW-DF2 relaxed the structures, and r²SCAN+rVV10, optB88-vdW and BEEF-vdW are single points on those. These calculations missed our marks against measured monolayers, as their changes of work function are off by 69 to 87%, mostly too negative, and their energies are unchecked. A second, harder search of 55 random layers found a packing over 0.1 eV lower for 3 of them, by up to 0.3 eV (16%). It moved their changes of work function, which depend strongly on the packing, by about 0.14 eV (12%) on average, and by up to 1.6 eV."], "members": [{"member": "R = ethyl", "note": "Protons moved as it relaxed. In each cell the molecules have given none to the face, where by the equation they give 1. The values are of the relaxed structure.", "rev-vdW-DF2": -1.32, "r²SCAN+rVV10": -1.33, "optB88-vdW": -1.32, "BEEF-vdW": -1.29}, {"member": "R = butyl", "note": "Protons moved as it relaxed. In each cell the molecules have given none to the face, where by the equation they give 1. The values are of the relaxed structure.", "rev-vdW-DF2": -1.34, "r²SCAN+rVV10": -1.35, "optB88-vdW": -1.34, "BEEF-vdW": -1.32}, {"member": "R = 1H,1H,2H,2H-perfluorohexyl", "note": "Protons moved as it relaxed. In each cell the molecules have given none to the face, where by the equation they give 1. The values are of the relaxed structure.", "rev-vdW-DF2": -0.46, "r²SCAN+rVV10": -0.47, "optB88-vdW": -0.46, "BEEF-vdW": -0.44}, {"member": "R = pentafluorophenyl", "note": "Protons moved as it relaxed. In each cell the molecules have given none to the face, where by the equation they give 1. The values are of the relaxed structure.", "rev-vdW-DF2": -0.43, "r²SCAN+rVV10": -0.42, "optB88-vdW": -0.42, "BEEF-vdW": -0.4}, {"member": "R = phenyl", "note": "Protons moved as it relaxed. In each cell the molecules have given none to the face, where by the equation they give 1. The values are of the relaxed structure.", "rev-vdW-DF2": -1.2, "r²SCAN+rVV10": -1.2, "optB88-vdW": -1.2, "BEEF-vdW": -1.18}, {"member": "R = benzyl", "note": "Protons moved as it relaxed. In each cell the molecules have given none to the face, where by the equation they give 1. The values are of the relaxed structure.", "rev-vdW-DF2": -1.27, "r²SCAN+rVV10": -1.28, "optB88-vdW": -1.27, "BEEF-vdW": -1.25}, {"member": "R = octyl", "note": "Protons moved as it relaxed. In each cell the molecules have given none to the face, where by the equation they give 1. The values are of the relaxed structure.", "rev-vdW-DF2": -1.21, "r²SCAN+rVV10": -1.22, "optB88-vdW": -1.21, "BEEF-vdW": -1.19}, {"member": "R = 1H,1H,2H,2H-perfluorodecyl", "note": "Protons moved as it relaxed. In each cell the molecules have given none to the face, where by the equation they give 1. The values are of the relaxed structure.", "rev-vdW-DF2": -0.51, "r²SCAN+rVV10": -0.51, "optB88-vdW": -0.51, "BEEF-vdW": -0.49}, {"member": "R = 11-aminoundecyl", "note": "Protons moved as it relaxed. In each cell the molecules have given none to the face, where by the equation they give 1. The values are of the relaxed structure.", "rev-vdW-DF2": -1.62, "r²SCAN+rVV10": -1.63, "optB88-vdW": -1.62, "BEEF-vdW": -1.59}, {"member": "R = 11-hydroxyundecyl", "note": "Protons moved as it relaxed. In each cell the molecules have given none to the face, where by the equation they give 1. The values are of the relaxed structure.", "rev-vdW-DF2": -1.59, "r²SCAN+rVV10": -1.6, "optB88-vdW": -1.59, "BEEF-vdW": -1.57}, {"member": "R = undec-10-enyl", "note": "Protons moved as it relaxed. In each cell the molecules have given none to the face, where by the equation they give 1. The values are of the relaxed structure.", "rev-vdW-DF2": -1.16, "r²SCAN+rVV10": -1.16, "optB88-vdW": -1.16, "BEEF-vdW": -1.14}, {"member": "R = undecyl", "note": "Protons moved as it relaxed. In each cell the molecules have given none to the face, where by the equation they give 1. The values are of the relaxed structure.", "rev-vdW-DF2": -1.16, "r²SCAN+rVV10": -1.17, "optB88-vdW": -1.16, "BEEF-vdW": -1.15}, {"member": "R = 12,12,12-trifluorododecyl", "note": "Protons moved as it relaxed. In each cell the molecules have given none to the face, where by the equation they give 1. The values are of the relaxed structure.", "rev-vdW-DF2": -1.07, "r²SCAN+rVV10": -1.07, "optB88-vdW": -1.07, "BEEF-vdW": -1.05}, {"member": "R = biphenyl-4-yl", "note": "Protons moved as it relaxed. In each cell the molecules have given none to the face, where by the equation they give 1. The values are of the relaxed structure.", "rev-vdW-DF2": -1.25, "r²SCAN+rVV10": -1.25, "optB88-vdW": -1.25, "BEEF-vdW": -1.22}, {"member": "R = dodecyl", "note": "Protons moved as it relaxed. In each cell the molecules have given none to the face, where by the equation they give 1. The values are of the relaxed structure.", "rev-vdW-DF2": -1.21, "r²SCAN+rVV10": -1.21, "optB88-vdW": -1.21, "BEEF-vdW": -1.18}, {"member": "R = octadecyl", "note": "Protons moved as it relaxed. In each cell the molecules have given none to the face, where by the equation they give 1. The values are of the relaxed structure.", "rev-vdW-DF2": -1.2, "r²SCAN+rVV10": -1.21, "optB88-vdW": -1.2, "BEEF-vdW": -1.18}], "agreement": {"margin": 0.3, "all methods": {"on_each_member's_sign": {"agree": 16, "disagree": 0}, "on_each_pair's_order": {"agree": 57, "disagree": 0, "too_close_to_tell": 63}}, "r²SCAN+rVV10 against rev-vdW-DF2": {"on_each_member's_sign": {"agree": 16, "disagree": 0}, "on_each_pair's_order": {"agree": 57, "disagree": 0, "too_close_to_tell": 63}, "mean_difference": -0.005, "mean_absolute_difference_as_percent_of_the_mean_size": 0.6, "mean_absolute_difference_in_changes_between_members_as_percent_of_their_mean_size": 1.7}, "optB88-vdW against rev-vdW-DF2": {"on_each_member's_sign": {"agree": 16, "disagree": 0}, "on_each_pair's_order": {"agree": 57, "disagree": 0, "too_close_to_tell": 63}, "mean_difference": 0.000625, "mean_absolute_difference_as_percent_of_the_mean_size": 0.1, "mean_absolute_difference_in_changes_between_members_as_percent_of_their_mean_size": 0.3}, "BEEF-vdW against rev-vdW-DF2": {"on_each_member's_sign": {"agree": 16, "disagree": 0}, "on_each_pair's_order": {"agree": 57, "disagree": 0, "too_close_to_tell": 63}, "mean_difference": 0.0225, "mean_absolute_difference_as_percent_of_the_mean_size": 2.0, "mean_absolute_difference_in_changes_between_members_as_percent_of_their_mean_size": 1.5}}}]}